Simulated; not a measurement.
{"property": "ideal shear strength", "host": "Ge", "host_structure": "diamond-cubic", "load": "shear on (1 1 1) along [1 1 -2]", "guest": "Bi on 1 of 16 Ge sites", "cell": "Ge15Bi", "series": ["The ideal strength of diamond-cubic Ge in shear on (1 1 1) along [1 1 -2], with a guest on 1 of 16 Ge sites", "The ideal strength of diamond-cubic Ge in shear on (1 1 1) along [1 1 -2], by its share of Bi on Ge sites"], "definition": "The crystal's (1 1 1) planes, whose normal is z, are sheared evenly towards [1 1 -2], which is x, with its atoms and the other five stresses relaxed. The guests form an ordered, neutral superlattice, whether or not so much would dissolve. Its planes of guests can set the peak, so a random solution's strength may be quite different. The ideal strength is the first peak of the true stress against the engineering strain, along a path that keeps the cell's periodicity and the symmetry that the load leaves. It is an upper bound for a crystal with no defects, and real ones usually fail far below it.", "method": "r²SCAN, PBEsol and RPBE each relaxed the crystal and followed its own path, in VASP 6.6.1 (a patched build), in a cell of 16 atoms with 216 k-points and Gaussian smearing of 0.1 eV. All values are from plane waves to 600 eV and the PAW datasets Ge_d_GW and Bi_d_GW. Stresses were corrected for the basis's Pulay stress. An optimiser of ours relaxed whatever the load's symmetry leaves free, until what was left should change the stress by about 1% or 0.02 GPa, though a point, even the peak, can be some 6% high where the crystal is about to give way. The highest point was then nudged, within that symmetry, and relaxed again more tightly. A fall of under 2% or 0.1 GPa isn't counted as a peak. The peak is the highest calculated point, so its strain can be off by half a step, and its stress can be about 2% low. HSE06 is a single point at r²SCAN's peak, on 8 k-points. Its stress is the slope of its energy along that path, with r²SCAN's change to the finer mesh added, so it only estimates its own peak. The runs had no spin, and at the highest stress a start from parallel moments found no lower state. With no load, the cell was also relaxed from a shake, which found nothing over 0.015 eV lower. It was then relaxed with each unlike bond of the guest pulled open by 1 Å, which found nothing over 0.01 eV lower. The pure host's path, on its own usual k-mesh, was tested near its highest stress, and further back if it was unstable there. The test took the phonons by finite displacements (Phonopy), at the 16 wavevectors of a supercell of 32 atoms with 64 k-points, and long waves in every direction from the elastic constants under that stress. It misses instabilities at other wavevectors, and any that has healed by that strain. Wavevectors are in the conventional cell's reciprocal vectors. Gaps are those on the k-mesh. There is no spin–orbit coupling, zero-point motion or temperature.", "known_errors": "Values of this sort haven't been checked against measurements. In a sample of cases, a finer k-mesh with less smearing moved most peaks by under 1%, but several metals' by up to 7%. Where a curve pauses, the mesh can also decide whether that pause counts as the first peak, and so change the value severalfold. Single points in a second code, our DFT code, on the same structures gave most peak stresses within 2%, and all over 1 GPa within 6%. Where PBEsol's peak was estimated in the same way as HSE06's, as a test, it missed that functional's own by 1% at the median, but by over 10% in a few cases. With free carriers the first slope is less certain than the peak. On the finer mesh with less smearing it rose by 6% with B in Si, though it didn't move with Si in AlN.", "peak_stress_GPa": {"r2SCAN": 4.86, "PBEsol": 3.31, "RPBE": 3.78, "HSE06": 4.94}, "agreement": "The methods span 1.63 GPa, or 39% of their mean size.", "strain_at_the_peak_percent": {"r2SCAN": 38.5, "PBEsol": 35.0, "RPBE": 31.5}, "how_the_path_ends": {"r2SCAN, PBEsol and RPBE": "The stress passes through a smooth peak."}, "earlier_instability": "Whether a distortion that the path forbids sets in earlier wasn't tested. In r²SCAN, in the pure host, no tested phonon or long wave is clearly unstable at a strain of 24.5%, where the stress is 98% of its highest.", "pure_host_peak_stress_on_the_same_k_points_GPa": {"r2SCAN": 6.19, "PBEsol": 4.73, "RPBE": 4.94}, "change_from_the_pure_host_percent": {"r2SCAN": -21.6, "PBEsol": -30.1, "RPBE": -23.5}, "agreement_on_the_change": "The methods agree on the sign. They span 8.5 percentage points, or 34% of their mean size.", "unstrained_crystal": {"space_group": "F-43m (216)", "conventional_cell_to_which_the_indices_refer_as_a_mean_over_the_supercell": {"r2SCAN": {"a_ang": 5.795}, "PBEsol": {"a_ang": 5.78}, "RPBE": {"a_ang": 5.945}}, "volume_that_the_guest_adds_good_to_about_1_r2SCAN_ang3": 22.5, "structure_r2SCAN": {"cell_ang": [[-2.366, 4.098, 6.691], [-2.366, -4.098, 6.691], [4.732, 0.0, 6.691]], "atoms_ang": ["Ge 0.000 0.000 2.709", "Ge 2.381 0.000 3.335", "Ge 2.178 0.000 5.788", "Ge -1.191 -2.062 3.335", "Ge -1.089 -1.886 5.788", "Ge 1.191 -2.062 6.702", "Ge 1.175 -2.036 9.206", "Ge -1.191 2.062 3.335", "Ge -1.089 1.886 5.788", "Ge 1.191 2.062 6.702", "Ge 1.175 2.036 9.206", "Ge -2.381 0.000 6.702", "Ge -2.351 0.000 9.206", "Ge 0.000 0.000 10.037", "Ge 0.000 0.000 12.530", "Bi 0.000 0.000 0.000"]}}, "path_r2SCAN": {"columns": ["strain_percent", "stress_GPa", "energy_meV_per_atom", "volume_change_percent", "strain_along_z_percent", "the_Ge–Bi_bond_that_stretches_most_ang", "gap_eV"], "rows": ["0.0 | 0.0 | 0.0 | 0.0 | 0.0 | 2.709 | 0.0", "1.4 | 0.32 | 0.4 | 0.0 | 0.1 | 2.712 | 0.0", "3.5 | 0.72 | 2.1 | 0.0 | 0.4 | 2.717 | 0.0", "7.0 | 1.39 | 7.6 | -0.2 | 0.7 | 2.724 | 0.0", "10.5 | 2.08 | 16.9 | -0.6 | 0.9 | 2.727 | 0.0", "14.0 | 2.73 | 29.7 | -1.0 | 1.0 | 2.733 | 0.0", "17.5 | 3.43 | 46.2 | -1.5 | 1.0 | 2.738 | 0.0", "21.0 | 3.99 | 66.2 | -1.9 | 0.9 | 2.747 | 0.0", "24.5 | 4.4 | 89.0 | -2.5 | 0.8 | 2.758 | 0.0", "28.0 | 4.66 | 113.5 | -2.9 | 0.6 | 2.771 | 0.0", "31.5 | 4.75 | 139.1 | -3.6 | 0.3 | 2.788 | 0.0", "35.0 | 4.78 | 164.8 | -4.4 | -0.1 | 2.804 | 0.0", "38.5 | 4.86 | 190.8 | -5.2 | -0.4 | 2.829 | 0.0", "42.0 | 4.68 | 215.9 | -6.1 | -0.7 | 2.856 | 0.0"]}, "path_PBEsol_strain_percent_and_stress_GPa": "0.0 0.0; 1.4 0.29; 3.5 0.63; 7.0 1.18; 10.5 1.76; 14.0 2.3; 17.5 2.78; 21.0 3.12; 24.5 3.27; 28.0 3.27; 31.5 3.25; 35.0 3.31; 36.8 3.23; 38.5 3.08", "path_RPBE_strain_percent_and_stress_GPa": "0.0 0.0; 1.4 0.32; 3.5 0.77; 7.0 1.44; 10.5 2.04; 14.0 2.52; 17.5 3.02; 21.0 3.39; 24.5 3.61; 28.0 3.74; 31.5 3.78; 35.0 3.73; 38.5 3.57", "at_the_highest_stress_r2SCAN": {"space_group": "Cm (8)", "stresses_xx_yy_zz_yz_xz_xy_GPa_tension_positive": [0.05, 0.03, 0.02, 0.0, 4.86, 0.0], "bonds_in_the_cell_with_their_lengths_unstrained_and_here_ang": ["2 Ge–Bi: 2.71 to 2.83", "4 Ge–Ge: 2.50 to 2.61", "2 Ge–Ge: 2.50 to 2.60", "2 Ge–Ge: 2.46 to 2.55", "2 Ge–Ge: 2.46 to 2.54", "1 Ge–Ge: 2.49 to 2.57", "1 Ge–Ge: 2.49 to 2.56", "3 more sets", "2 Ge–Ge: 2.50 to 2.48", "2 Ge–Ge: 2.49 to 2.47", "4 Ge–Ge: 2.50 to 2.47"], "structure": {"cell_ang": [[0.363, 4.172, 6.663], [0.363, -4.172, 6.663], [7.002, 0.0, 6.663]], "atoms_ang": ["Ge 1.198 0.000 2.717", "Ge 3.593 0.000 3.243", "Ge 4.245 0.000 5.612", "Ge 0.156 -2.107 3.438", "Ge 1.224 -2.014 5.747", "Ge 3.582 -2.107 6.695", "Ge 4.788 -2.018 9.012", "Ge 0.156 2.107 3.438", "Ge 1.224 2.014 5.747", "Ge 3.582 2.107 6.695", "Ge 4.788 2.018 9.012", "Ge 0.259 0.000 6.767", "Ge 1.429 0.000 9.094", "Ge 3.808 0.000 10.049", "Ge 4.883 0.000 12.380", "Bi -0.271 0.000 0.299"]}}, "gaps_there_on_HSE06's_mesh_eV": {"HSE06": 0.0, "r2SCAN": 0.0}, "run_times": ["r²SCAN relaxation of the crystal, in VASP, 2 runs (2 atoms): 35 to 154 s each on 16 vCPUs (AMD EPYC).", "r²SCAN relaxations of the crystal with its guest, in VASP (16 atoms): 3,479 s on 32 vCPUs (AMD EPYC).", "r²SCAN relaxation of the crystal, in VASP (16 atoms): 6,071 s on 32 vCPUs (AMD EPYC).", "r²SCAN relaxations along the path, in VASP, 14 runs (16 atoms): 1,272 to 9,057 s each on 32 vCPUs (AMD EPYC, Intel Xeon).", "r²SCAN relaxations along the path, in VASP, 7 runs (2 atoms): 726 to 1,581 s each on 16 vCPUs (AMD EPYC, Intel Xeon).", "r²SCAN phonons and stiffness of the unstrained crystal, in VASP (32 atoms): 3,230 s on 32 vCPUs (AMD EPYC).", "r²SCAN phonons and stiffness of the strained crystal, in VASP (32 atoms): 5,854 s on 32 vCPUs (Intel Xeon).", "r²SCAN single point at the peak, and a trial of moments, in VASP (16 atoms): 2,146 s on 32 vCPUs (Intel Xeon).", "HSE06 single point at the peak, in VASP (16 atoms): 2,627 s on 32 vCPUs (AMD EPYC).", "r²SCAN single point at the peak, in VASP (16 atoms): 171 s on 32 vCPUs (AMD EPYC).", "PBEsol relaxation of the crystal, in VASP (16 atoms): 1,502 s on 32 vCPUs (AMD EPYC).", "PBEsol relaxations along the path, in VASP, 10 runs (16 atoms): 1,294 to 6,414 s each on 32 vCPUs (AMD EPYC, Intel Xeon).", "PBEsol relaxation of the crystal, in VASP (2 atoms): 47 s on 16 vCPUs (AMD EPYC).", "PBEsol relaxations along the path, in VASP (2 atoms): 526 s on 16 vCPUs (AMD EPYC).", "RPBE relaxation of the crystal, in VASP (16 atoms): 373 s on 32 vCPUs (AMD EPYC).", "RPBE relaxations along the path, in VASP, 12 runs (16 atoms): 1,665 to 4,575 s each on 32 vCPUs (AMD EPYC).", "RPBE relaxation of the crystal, in VASP (2 atoms): 286 s on 16 vCPUs (AMD EPYC).", "RPBE relaxations along the path, in VASP (2 atoms): 551 s on 16 vCPUs (AMD EPYC)."]}